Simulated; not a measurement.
{"material": "P6₃/mmc Ti₃AlC₂(0001) on I4₁/amd TiO₂(112)", "family": "metals on semiconductors and insulators", "design": {"substrate": "TiO2 I4_1/amd", "film": "Ti3AlC2", "fit": 1}, "method": "One abrupt interface between two stoichiometric slabs in vacuum, at 0 K, with the film strained to the substrate. Indices are on the axes of each space group's standard setting. Each crystal was relaxed beforehand in r²SCAN+rVV10 in VASP. The learned potential PET-MAD ranked its faces and endings, and with D3 chose the arrangement, and but for magnetic metals and some other magnets set the film's thinning and inner displacements and each slab's far face, which DFT holds as they are. r²SCAN+rVV10 in our DFT code (PAW, 480 eV, dipole correction) relaxed up to 6 Å on each side of the interface, and the same atoms of each slab alone, for up to three pairs of endings. The values are those of the pair with the highest work of separation less the cost of its two cuts, which is the potential's less what the bare slabs gain in DFT. Band edges are those of the unstrained bulk crystals in HSE06, plus any spin–orbit shift from r²SCAN in VASP, lined up by the atoms' potentials in each slab's middle, and followed to the interface along any field there.", "check_against_measurements": {"summary": "The barriers were compared with published measurements on 249 pairs, whatever face was measured and with a pair's two barriers related by its measured gap, and were 0.45 eV off for electrons and 0.53 for holes (root mean square), with the largest misses on wide gaps. Their differences between two substrates under one metal beat predicting none, though for electrons only narrowly without the gaps of over 5 eV, but those between two metals on one substrate didn't: they were 0.44 eV off against 0.38, though 70% of those measured at 0.2 eV or more had the right sign. The works were compared with those of 62 pairs, mostly from liquid drops on ceramics or glass and then raised by 28% (the median by which the solid metals' calculated surface energies exceed their liquids' measured surface tensions), and were 0.76 J/m² too high on average, most of all on nitrides, SiC and diamond, and their differences were worse than predicting none (1.04 against 0.54 J/m²). The dipole is unchecked. Where two metals' barriers were calculated to differ by 0.65 eV or more, the measured difference was typically a third of that, so a ranking of metals is the calculation's, and may not hold in real contacts. The 25 electron barriers that were calculated at 0.6 eV or less, with 1.5 eV or more for holes, were 0.5 eV too low on average. About a fifth of the library was added after this comparison: most of its magnets, ordered alloys and semimetals, every crystal of over 24 atoms, and those with Pr, Nd or a noble gas. Eleven electron barriers with those metals, seven of them Cr's, were then 0.77 eV off, or 0.43 without Cr on BN, which was 2.2 eV too low. Three more were stopped unfinished.", "properties": {"electron barrier": {"bar": "missed, with an error in a change of substrate of 0.63 eV, against a bar of 0.40 and 1.31 for predicting no change", "least_change_taken_as_resolved": "0.65 eV"}, "hole barrier": {"bar": "missed, with an error in a change of substrate of 0.80 eV, against a bar of 0.40 and 1.71 for predicting no change", "least_change_taken_as_resolved": "0.8 eV"}}, "failed": {"a barrier's change between two metals on one substrate": "an error of 0.44 eV, against a bar of 0.40 and 0.38 for predicting no change", "work of separation": "an error in a change of 1.04 J/m², against a bar of 0.45 and 0.54 for predicting no change"}}, "known_limit": "Against measurements of liquid metals on crystals with a gap, this method's works of separation did worse than predicting no change. They are those of ideal, clean faces, and can be many times the measured ones, above all on diamond, SiC and nitrides. Our DFT code often warns that a k-mesh, which is shifted off Γ, lacks the crystal's symmetry. For 107 bulk crystals with that warning, the HSE06 gaps were within 0.1 eV of VASP's. Its effect on the slabs is untested.", "warnings": ["Nothing tests how far the two crystals would react in time, or whether this interface could be grown. Other faces, endings or oxygen contents can give very different values."], "caution": "Some of these results are doubtful; see the notes after them.", "substrate": {"formula": "TiO2", "space_group": "I4_1/amd", "lattice_lengths_A": [3.785, 3.785, 9.516], "face": "(112)", "cells_in_the_ending": 1, "outer_planes_before_relaxing": "O₂, Ti₂ at 1.0 Å, O₂ at 1.9 Å, O₂ at 2.3 Å", "on_the_relaxed_bare_face": "each element's outermost atom lies at a depth of 0.0 Å for O and 1.0 Å for Ti", "hse06_gap_eV": 3.59, "r2scan_rvv10_gap_without_spin_orbit_coupling_eV": 2.48, "spin_orbit_coupling_included": false, "bare_ionisation_energy_eV": 8.77, "bare_electron_affinity_eV": 5.17}, "film": {"formula": "Ti3AlC2", "space_group": "P6_3/mmc", "lattice_lengths_A": [3.067, 3.067, 18.604], "face": "(0001)", "cells_in_the_ending": 1, "outer_planes_before_relaxing": "Ti, C at 1.1 Å, Ti at 2.4 Å", "on_the_relaxed_bare_face": "each element's outermost atom lies at a depth of 0.0 Å for Ti, 0.9 Å for C and 6.8 Å for Al", "note": "The lattice lengths are the unstrained crystal's, and the bare levels the strained film's.", "bare_work_function_eV": 4.58}, "fit": "10 cells of Ti₃AlC₂(0001) on 3 of TiO₂(112), with [1-100] along [11-1], in 87.7 Å² and 264 atoms; the film is strained by +4.7% and +2.8% in the plane and −2.0% along its normal", "values": {"electron_barrier_eV": 0.17, "hole_barrier_eV": 3.42, "work_of_separation_J_per_m2": 3.0, "shortest_distance_across_A": 2.04, "interface_dipole_eV": -0.76}, "standard_errors": {"electron_barrier_eV": 0.2, "hole_barrier_eV": 0.2, "interface_dipole_eV": 0.2}, "definitions": {"electron_barrier_eV": "The substrate's conduction edge less the Fermi level.", "hole_barrier_eV": "The Fermi level less the substrate's valence edge.", "work_of_separation_J_per_m2": "The energy to part the interface into two relaxed slabs, with the film still strained.", "shortest_distance_across_A": "The shortest distance between an atom of the substrate and one of the film.", "interface_dipole_eV": "How far joining raises the film's levels against the substrate's, from where a common vacuum level puts them.", "standard_errors": "Rough allowances for tied endings, a field in a slab, charge in r²SCAN's bands or a semimetal's gap on the k-mesh. They aren't statistical, and leave out the method's own error."}, "search": ["the learned potential PET-MAD, with D3's dispersion, relaxed 32 placings of 2 pairs of endings, and has a work of separation of 3.12 J/m² for this one", "TiO₂ ends, before relaxing and in one cell of its face, in O₂, Ti₂ at 1.0 Å, O₂ at 1.9 Å, O₂ at 2.3 Å", "Ti₃AlC₂ ends, before relaxing and in one cell of its face, in Ti, C at 1.1 Å, Ti at 2.4 Å"], "other_endings": ["in the same DFT with Ti₃AlC₂ ending in Al, Ti at 2.3 Å, which ranks 1.30 J/m² behind: electron barrier 0.17 eV, hole barrier 3.42 eV, dipole −0.90 eV and work of separation 1.73 J/m², with a bare work function of 4.44 eV for Ti₃AlC₂ and Al–O nearest across (its joined cell's furthest atom, of O, moved 0.78 Å; less sure, for charge in r²SCAN's own bands)"], "bonding": "shortest distance across 2.04 Å (Ti–O, the film's atom first); contacts within 1.17 times their covalent radii and 0.7 Å of both atoms' shortest: Ti–O 18.2 per nm² at 2.04–2.49 Å", "structure": {"cell_A": [[0.0, 5.459, 0.0], [-16.06, 0.0, 0.0], [0.0, 0.0, 50.4]], "symbols": "O O Ti Ti O O O O Ti Ti O O O O Ti Ti O O O O Ti Ti O O O O Ti Ti O O O O Ti Ti O O O O Ti Ti O O O O Ti Ti O O O O Ti Ti O O O O Ti Ti O O O O Ti Ti O O O O Ti Ti O O O O Ti Ti O O O O Ti Ti O O O O Ti Ti O O O O Ti Ti O O O O Ti Ti O O O O Ti Ti O O O O Ti Ti O O O O Ti Ti O O O O Ti Ti O O O O Ti Ti O O O O Ti Ti O O O O Ti Ti O O Al Ti C Ti C Ti Al Ti C Ti C Ti Al Ti C Ti C Ti Al Ti C Ti C Ti Al Ti C Ti C Ti Al Ti C Ti C Ti Al Ti C Ti C Ti Al Ti C Ti C Ti Al Ti C Ti C Ti Al Ti C Ti C Ti Al Ti C Ti C Ti Al Ti C Ti C Ti Al Ti C Ti C Ti Al Ti C Ti C Ti Al Ti C Ti C Ti Al Ti C Ti C Ti Al Ti C Ti C Ti Al Ti C Ti C Ti Al Ti C Ti C Ti Al Ti C Ti C Ti", "substrate_atoms": 144, "positions_from_the_learned_potential_A": [[-6.62, 4.95, 7.37], [-5.43, 2.22, 7.37], [-6.48, 1.0, 8.36], [-5.57, 3.73, 8.36], [-5.29, 0.15, 9.35], [-6.76, 2.88, 9.35], [-9.37, 3.52, 9.62], [-8.03, 0.79, 9.62], [-9.29, 5.18, 10.64], [-8.11, 2.45, 10.64], [-8.02, 4.19, 11.61], [-9.38, 1.46, 11.61], [-6.72, 2.12, 11.99], [-5.33, 4.85, 11.99], [-6.69, 3.83, 12.95], [-5.35, 1.1, 12.95], [-5.35, 2.83, 13.93], [-6.69, 0.1, 13.93], [-9.37, 0.79, 14.31], [-8.03, 3.52, 14.31], [-9.37, 2.52, 15.29], [-8.03, 5.25, 15.29], [-8.03, 1.52, 16.26], [-9.37, 4.25, 16.26], [-6.69, 4.94, 16.65], [-5.35, 2.21, 16.65], [-6.69, 1.21, 17.62], [-5.35, 3.94, 17.62], [-5.35, 0.21, 18.59], [-6.69, 2.94, 18.59], [-9.37, 3.62, 18.98], [-8.03, 0.9, 18.98], [-9.37, 5.35, 19.95], [-8.03, 2.62, 19.95], [-8.03, 4.34, 20.97], [-9.4, 1.63, 20.9], [-6.71, 2.27, 21.36], [-5.36, 5.02, 21.35], [-6.66, 4.05, 22.26], [-5.38, 1.3, 22.3], [-5.39, 3.0, 23.34], [-6.67, 0.22, 23.38], [-9.29, 1.03, 23.51], [-8.02, 3.63, 23.68], [-9.41, 2.76, 24.42], [-8.17, 5.39, 24.55], [-8.84, 1.63, 25.89], [-9.76, 4.4, 25.5], [-1.26, 4.95, 7.37], [-0.08, 2.22, 7.37], [-1.13, 1.0, 8.36], [-0.22, 3.73, 8.36], [-15.99, 0.15, 9.35], [-1.41, 2.88, 9.35], [-4.02, 3.52, 9.62], [-2.67, 0.79, 9.62], [-3.93, 5.18, 10.64], [-2.76, 2.45, 10.64], [-2.67, 4.19, 11.61], [-4.03, 1.46, 11.61], [-1.36, 2.12, 11.99], [-16.04, 4.85, 11.99], [-1.34, 3.83, 12.95], [-0.0, 1.1, 12.95], [-0.0, 2.83, 13.93], [-1.34, 0.1, 13.93], [-4.01, 0.79, 14.31], [-2.68, 3.52, 14.31], [-4.01, 2.52, 15.29], [-2.68, 5.25, 15.29], [-2.68, 1.52, 16.26], [-4.01, 4.25, 16.26], [-1.34, 4.94, 16.65], [-0.0, 2.21, 16.65], [-1.34, 1.21, 17.62], [0.0, 3.94, 17.62], [-0.0, 0.21, 18.59], [-1.34, 2.94, 18.59], [-4.01, 3.62, 18.98], [-2.68, 0.9, 18.98], [-4.01, 5.35, 19.95], [-2.68, 2.62, 19.95], [-2.68, 4.33, 20.98], [-4.02, 1.6, 20.98], [-1.34, 2.29, 21.35], [-16.04, 5.0, 21.36], [-1.31, 4.03, 22.3], [-0.03, 1.32, 22.26], [-0.02, 2.95, 23.38], [-1.3, 0.27, 23.34], [-4.06, 0.95, 23.74], [-2.64, 3.68, 23.74], [-4.02, 2.67, 24.57], [-2.67, 5.4, 24.58], [-2.62, 1.68, 25.8], [-4.09, 4.41, 25.8], [-11.97, 4.95, 7.37], [-10.78, 2.22, 7.37], [-11.83, 1.0, 8.36], [-10.92, 3.73, 8.36], [-10.64, 0.15, 9.35], [-12.11, 2.88, 9.35], [-14.73, 3.52, 9.62], [-13.38, 0.79, 9.62], [-14.64, 5.18, 10.64], [-13.47, 2.45, 10.64], [-13.37, 4.19, 11.61], [-14.73, 1.46, 11.61], [-12.07, 2.12, 11.99], [-10.68, 4.85, 11.99], [-12.04, 3.83, 12.95], [-10.71, 1.1, 12.95], [-10.71, 2.83, 13.93], [-12.04, 0.1, 13.93], [-14.72, 0.79, 14.31], [-13.38, 3.52, 14.31], [-14.72, 2.52, 15.29], [-13.38, 5.25, 15.29], [-13.38, 1.52, 16.26], [-14.72, 4.25, 16.26], [-12.04, 4.94, 16.65], [-10.71, 2.21, 16.65], [-12.04, 1.21, 17.62], [-10.71, 3.94, 17.62], [-10.71, 0.21, 18.59], [-12.04, 2.94, 18.59], [-14.72, 3.62, 18.98], [-13.38, 0.9, 18.98], [-14.72, 5.35, 19.95], [-13.38, 2.62, 19.95], [-13.35, 4.36, 20.9], [-14.73, 1.62, 20.96], [-12.07, 2.26, 21.31], [-10.69, 4.98, 21.3], [-12.05, 3.99, 22.22], [-10.7, 1.26, 22.22], [-10.91, 2.9, 23.35], [-11.85, 0.18, 23.35], [-14.74, 0.91, 23.68], [-13.47, 3.76, 23.51], [-14.59, 2.66, 24.55], [-13.34, 0.04, 24.42], [-13.0, 1.68, 25.51], [-13.92, 4.36, 25.89], [-4.15, 4.41, 43.03], [-4.16, 0.78, 40.82], [-5.77, 5.33, 39.78], [-4.16, 4.42, 38.52], [-4.16, 0.78, 37.25], [-5.77, 5.33, 36.22], [-4.16, 4.42, 33.96], [-5.77, 5.33, 31.71], [-4.16, 0.79, 30.7], [-4.14, 4.44, 29.43], [-5.75, 5.36, 28.14], [-4.1, 0.73, 27.09], [-7.37, 4.41, 43.03], [-7.37, 0.78, 40.82], [-8.98, 5.33, 39.78], [-7.37, 4.42, 38.52], [-7.37, 0.78, 37.25], [-8.98, 5.33, 36.22], [-7.37, 4.42, 33.96], [-8.98, 5.33, 31.71], [-7.37, 0.78, 30.68], [-7.35, 4.41, 29.41], [-8.95, 5.31, 28.21], [-7.42, 0.84, 27.19], [-5.76, 1.68, 43.03], [-5.77, 3.51, 40.82], [-7.37, 2.6, 39.78], [-5.77, 1.69, 38.52], [-5.77, 3.51, 37.25], [-7.37, 2.6, 36.22], [-5.77, 1.69, 33.96], [-7.37, 2.6, 31.71], [-5.76, 3.51, 30.69], [-5.74, 1.71, 29.4], [-7.3, 2.65, 28.14], [-5.61, 3.6, 27.09], [-10.58, 4.41, 43.03], [-10.58, 0.78, 40.82], [-12.19, 5.33, 39.78], [-10.58, 4.42, 38.52], [-10.58, 0.78, 37.25], [-12.19, 5.33, 36.22], [-10.58, 4.42, 33.96], [-12.19, 5.33, 31.71], [-10.59, 0.77, 30.68], [-10.61, 4.38, 29.38], [-12.15, 5.28, 28.04], [-10.39, 0.68, 27.08], [-8.97, 1.68, 43.03], [-8.98, 3.51, 40.82], [-10.58, 2.6, 39.78], [-8.98, 1.69, 38.52], [-8.98, 3.51, 37.25], [-10.58, 2.6, 36.22], [-8.98, 1.69, 33.96], [-10.58, 2.6, 31.71], [-8.98, 3.5, 30.68], [-8.99, 1.69, 29.45], [-10.61, 2.55, 28.04], [-8.94, 3.44, 27.13], [-13.79, 4.41, 43.03], [-13.8, 0.78, 40.82], [-15.4, 5.33, 39.78], [-13.8, 4.42, 38.52], [-13.8, 0.78, 37.25], [-15.4, 5.33, 36.22], [-13.8, 4.42, 33.96], [-15.4, 5.33, 31.71], [-13.79, 0.77, 30.68], [-13.78, 4.42, 29.45], [-15.47, 5.38, 28.14], [-13.82, 0.71, 27.14], [-12.18, 1.68, 43.03], [-12.19, 3.51, 40.82], [-13.8, 2.6, 39.78], [-12.19, 1.69, 38.52], [-12.19, 3.51, 37.25], [-13.8, 2.6, 36.22], [-12.19, 1.69, 33.96], [-13.8, 2.6, 31.71], [-12.19, 3.5, 30.68], [-12.16, 1.65, 29.38], [-13.82, 2.58, 28.21], [-12.39, 3.4, 27.07], [-0.94, 4.41, 43.03], [-0.95, 0.78, 40.82], [-2.55, 5.33, 39.78], [-0.95, 4.42, 38.52], [-0.95, 0.78, 37.25], [-2.55, 5.33, 36.22], [-0.95, 4.42, 33.96], [-2.55, 5.33, 31.71], [-0.95, 0.78, 30.69], [-0.97, 4.44, 29.4], [-2.55, 5.35, 28.19], [-1.11, 0.86, 27.09], [-15.4, 1.68, 43.03], [-15.4, 3.51, 40.82], [-0.95, 2.6, 39.78], [-15.4, 1.69, 38.52], [-15.4, 3.51, 37.25], [-0.95, 2.6, 36.22], [-15.4, 1.69, 33.96], [-0.95, 2.6, 31.71], [-15.4, 3.51, 30.68], [-15.42, 1.68, 29.41], [-0.96, 2.63, 28.14], [-15.36, 3.57, 27.19], [-2.55, 1.68, 43.03], [-2.55, 3.51, 40.82], [-4.16, 2.6, 39.78], [-2.56, 1.69, 38.52], [-2.55, 3.51, 37.25], [-4.16, 2.6, 36.22], [-2.55, 1.69, 33.96], [-4.16, 2.6, 31.71], [-2.55, 3.52, 30.7], [-2.57, 1.72, 29.44], [-4.16, 2.62, 28.19], [-2.61, 3.46, 27.09]], "relaxed_positions_A": [[-6.62, 4.95, 7.37], [-5.43, 2.22, 7.37], [-6.48, 1.0, 8.36], [-5.57, 3.73, 8.36], [-5.29, 0.15, 9.35], [-6.76, 2.88, 9.35], [-9.37, 3.52, 9.62], [-8.03, 0.79, 9.62], [-9.29, 5.18, 10.64], [-8.11, 2.45, 10.64], [-8.02, 4.19, 11.61], [-9.38, 1.46, 11.61], [-6.72, 2.12, 11.99], [-5.33, 4.85, 11.99], [-6.69, 3.83, 12.95], [-5.35, 1.1, 12.95], [-5.35, 2.83, 13.93], [-6.69, 0.1, 13.93], [-9.37, 0.79, 14.31], [-8.03, 3.52, 14.31], [-9.37, 2.52, 15.29], [-8.03, 5.25, 15.29], [-8.03, 1.52, 16.26], [-9.37, 4.25, 16.26], [-6.69, 4.94, 16.65], [-5.35, 2.21, 16.65], [-6.69, 1.21, 17.62], [-5.35, 3.94, 17.62], [-5.35, 0.21, 18.59], [-6.69, 2.94, 18.59], [-9.37, 3.62, 18.98], [-8.03, 0.9, 18.98], [-9.37, 5.35, 19.95], [-8.03, 2.62, 19.95], [-8.04, 4.34, 20.98], [-9.41, 1.64, 20.89], [-6.71, 2.27, 21.37], [-5.35, 5.01, 21.35], [-6.65, 4.03, 22.27], [-5.38, 1.29, 22.31], [-5.38, 2.99, 23.36], [-6.68, 0.23, 23.37], [-9.29, 1.04, 23.48], [-8.0, 3.62, 23.73], [-9.4, 2.72, 24.43], [-8.19, 5.37, 24.53], [-8.82, 1.6, 25.9], [-9.67, 4.39, 25.53], [-1.26, 4.95, 7.37], [-0.08, 2.22, 7.37], [-1.13, 1.0, 8.36], [-0.22, 3.73, 8.36], [-15.99, 0.15, 9.35], [-1.41, 2.88, 9.35], [-4.02, 3.52, 9.62], [-2.67, 0.79, 9.62], [-3.93, 5.18, 10.64], [-2.76, 2.45, 10.64], [-2.67, 4.19, 11.61], [-4.03, 1.46, 11.61], [-1.36, 2.12, 11.99], [-16.04, 4.85, 11.99], [-1.34, 3.83, 12.95], [0.0, 1.1, 12.95], [0.0, 2.83, 13.93], [-1.34, 0.1, 13.93], [-4.01, 0.79, 14.31], [-2.68, 3.52, 14.31], [-4.01, 2.52, 15.29], [-2.68, 5.25, 15.29], [-2.68, 1.52, 16.26], [-4.01, 4.25, 16.26], [-1.34, 4.94, 16.65], [0.0, 2.21, 16.65], [-1.34, 1.21, 17.62], [0.0, 3.94, 17.62], [0.0, 0.21, 18.59], [-1.34, 2.94, 18.59], [-4.01, 3.62, 18.98], [-2.68, 0.9, 18.98], [-4.01, 5.35, 19.95], [-2.68, 2.62, 19.95], [-2.68, 4.33, 20.98], [-4.01, 1.6, 20.98], [-1.34, 2.28, 21.35], [-16.04, 5.0, 21.37], [-1.32, 4.02, 22.31], [-0.04, 1.3, 22.27], [-0.01, 2.96, 23.37], [-1.31, 0.26, 23.36], [-4.07, 0.89, 23.76], [-2.62, 3.62, 23.76], [-4.0, 2.58, 24.59], [-2.69, 5.31, 24.59], [-2.64, 1.62, 25.84], [-4.06, 4.35, 25.84], [-11.97, 4.95, 7.37], [-10.78, 2.22, 7.37], [-11.83, 1.0, 8.36], [-10.92, 3.73, 8.36], [-10.64, 0.15, 9.35], [-12.11, 2.88, 9.35], [-14.73, 3.52, 9.62], [-13.38, 0.79, 9.62], [-14.64, 5.18, 10.64], [-13.47, 2.45, 10.64], [-13.37, 4.19, 11.61], [-14.73, 1.46, 11.61], [-12.07, 2.12, 11.99], [-10.68, 4.85, 11.99], [-12.04, 3.83, 12.95], [-10.71, 1.1, 12.95], [-10.71, 2.83, 13.93], [-12.04, 0.1, 13.93], [-14.72, 0.79, 14.31], [-13.38, 3.52, 14.31], [-14.72, 2.52, 15.29], [-13.38, 5.25, 15.29], [-13.38, 1.52, 16.26], [-14.72, 4.25, 16.26], [-12.04, 4.94, 16.65], [-10.71, 2.21, 16.65], [-12.04, 1.21, 17.62], [-10.71, 3.94, 17.62], [-10.71, 0.21, 18.59], [-12.04, 2.94, 18.59], [-14.72, 3.62, 18.98], [-13.38, 0.9, 18.98], [-14.72, 5.35, 19.95], [-13.38, 2.62, 19.95], [-13.35, 4.37, 20.9], [-14.71, 1.61, 20.98], [-12.06, 2.28, 21.31], [-10.7, 5.01, 21.31], [-12.05, 4.02, 22.21], [-10.7, 1.29, 22.21], [-10.88, 2.94, 23.36], [-11.87, 0.21, 23.36], [-14.76, 0.89, 23.73], [-13.46, 3.77, 23.48], [-14.57, 2.64, 24.53], [-13.35, -0.01, 24.43], [-13.08, 1.66, 25.53], [-13.95, 4.34, 25.9], [-4.15, 4.41, 43.09], [-4.16, 0.79, 40.89], [-5.76, 5.34, 39.84], [-4.16, 4.42, 38.58], [-4.15, 0.78, 37.31], [-5.76, 5.33, 36.28], [-4.16, 4.43, 34.02], [-5.76, 5.33, 31.77], [-4.16, 0.79, 30.74], [-4.14, 4.44, 29.49], [-5.74, 5.35, 28.17], [-4.11, 0.75, 27.15], [-7.36, 4.41, 43.09], [-7.37, 0.79, 40.89], [-8.97, 5.34, 39.84], [-7.37, 4.42, 38.58], [-7.37, 0.78, 37.31], [-8.97, 5.33, 36.28], [-7.37, 4.43, 34.02], [-8.97, 5.33, 31.77], [-7.36, 0.79, 30.74], [-7.34, 4.42, 29.45], [-8.94, 5.33, 28.22], [-7.39, 0.85, 27.2], [-5.76, 1.68, 43.09], [-5.76, 3.51, 40.89], [-7.37, 2.61, 39.84], [-5.76, 1.69, 38.58], [-5.76, 3.51, 37.31], [-7.37, 2.6, 36.28], [-5.76, 1.7, 34.02], [-7.37, 2.6, 31.77], [-5.76, 3.52, 30.74], [-5.74, 1.72, 29.44], [-7.3, 2.64, 28.17], [-5.6, 3.6, 27.11], [-10.57, 4.41, 43.09], [-10.58, 0.79, 40.89], [-12.19, 5.34, 39.84], [-10.58, 4.42, 38.58], [-10.58, 0.78, 37.31], [-12.18, 5.33, 36.28], [-10.58, 4.43, 34.02], [-12.18, 5.33, 31.77], [-10.58, 0.77, 30.72], [-10.6, 4.39, 29.43], [-12.17, 5.28, 28.1], [-10.4, 0.7, 27.13], [-8.97, 1.68, 43.09], [-8.97, 3.51, 40.89], [-10.58, 2.61, 39.84], [-8.97, 1.69, 38.58], [-8.97, 3.51, 37.31], [-10.58, 2.6, 36.28], [-8.97, 1.7, 34.02], [-10.58, 2.6, 31.77], [-8.97, 3.51, 30.73], [-8.98, 1.69, 29.49], [-10.59, 2.56, 28.1], [-8.94, 3.45, 27.18], [-13.78, 4.41, 43.09], [-13.79, 0.79, 40.89], [-15.4, 5.34, 39.84], [-13.79, 4.42, 38.58], [-13.79, 0.78, 37.31], [-15.4, 5.33, 36.28], [-13.79, 4.43, 34.02], [-15.4, 5.33, 31.77], [-13.79, 0.78, 30.73], [-13.79, 4.42, 29.49], [-15.47, 5.37, 28.18], [-13.82, 0.72, 27.18], [-12.18, 1.68, 43.09], [-12.19, 3.51, 40.89], [-13.79, 2.61, 39.84], [-12.19, 1.69, 38.58], [-12.18, 3.51, 37.31], [-13.79, 2.6, 36.28], [-12.19, 1.7, 34.02], [-13.79, 2.6, 31.77], [-12.18, 3.5, 30.72], [-12.17, 1.66, 29.43], [-13.82, 2.6, 28.22], [-12.37, 3.43, 27.12], [-0.94, 4.41, 43.09], [-0.94, 0.79, 40.89], [-2.55, 5.34, 39.84], [-0.94, 4.42, 38.58], [-0.94, 0.78, 37.31], [-2.55, 5.33, 36.28], [-0.94, 4.43, 34.02], [-2.55, 5.33, 31.77], [-0.95, 0.79, 30.74], [-0.96, 4.44, 29.44], [-2.56, 5.35, 28.22], [-1.1, 0.87, 27.11], [-15.39, 1.68, 43.09], [-15.4, 3.51, 40.89], [-0.94, 2.61, 39.84], [-15.4, 1.69, 38.58], [-15.4, 3.51, 37.31], [-0.94, 2.6, 36.28], [-15.4, 1.7, 34.02], [-0.94, 2.6, 31.77], [-15.4, 3.52, 30.74], [-15.42, 1.69, 29.45], [-0.96, 2.62, 28.17], [-15.38, 3.58, 27.2], [-2.54, 1.68, 43.09], [-2.55, 3.51, 40.89], [-4.16, 2.61, 39.84], [-2.55, 1.69, 38.58], [-2.55, 3.51, 37.31], [-4.16, 2.6, 36.28], [-2.55, 1.7, 34.02], [-4.15, 2.6, 31.77], [-2.55, 3.52, 30.74], [-2.56, 1.71, 29.49], [-4.14, 2.62, 28.22], [-2.59, 3.48, 27.16]], "largest_force_eV_per_A": 0.009}, "notes_on_the_results": {"warnings": ["The Fermi level has reached r²SCAN's own conduction band, whose carriers hold it back, so the barriers are less sure. The edges are read just behind the relaxed atoms."]}, "run_times": ["structure search with the learned potential PET-MAD and D3 (264 atoms): 542 s on 16 vCPUs (AMD EPYC).", "r²SCAN+rVV10 potentials and edges of a bulk crystal in our DFT code (6 atoms): 7 s on 16 vCPUs (Intel Xeon).", "HSE06 band edges of a bulk crystal in our DFT code (6 atoms): 8 s on 16 vCPUs (AMD EPYC).", "r²SCAN+rVV10 relaxation of a slab in our DFT code, 5 runs (120 to 264 atoms): 68 to 2,550 s each on 16 vCPUs (AMD EPYC).", "r²SCAN+rVV10 single point of a slab in our DFT code, 2 runs (264 atoms): 267 to 323 s each on 60 vCPUs (AMD EPYC, Intel Xeon).", "r²SCAN+rVV10 single point of a slab in our DFT code, 3 runs (120 to 144 atoms): 32 to 101 s each on 16 vCPUs (AMD EPYC)."]}